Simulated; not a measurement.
{"formula": "SrB2Se6", "space_group": "Cmce", "property": "effective masses", "method": {"name": "r²SCAN+rVV10 without spin–orbit coupling or phonons, as the bare bands' conductivity masses, averaged over each edge's carriers at 300 K", "program": "The DFT code and BoltzTraP2 26.3.1", "known_error": "In our tests against HSE06 with spin–orbit coupling, r²SCAN's mean masses were 8% off for the electrons of 12 semiconductors and 13% off for the holes of nine, which were mostly too light."}, "notes": ["A carrier's mass is the harmonic mean over directions.", "The distance to the next band is the least at one k-point, among the states within 0.1 eV of the edge.", "Coordinates of k are in the reciprocal axes of the conventional cell.", "The remaining notes are on the crystal's structure and ground state.", "The gap in r²SCAN+rVV10 is typically 20 to 30% too narrow, by our tests."], "caution": "The crystal's structure or ground state is in some doubt; see the notes after the results.", "values": {"electron_mass_mₑ": 0.91, "electron_masses_by_direction_mₑ": {"along c": 0.65, "along a": 0.87, "along b": 1.7}, "electron_density_of_states_mass_mₑ": 0.9, "effective_density_of_conduction_states_at_300_K_per_cm3": 2.2e+19, "conduction_bottom_at": "Γ", "distance_to_the_next_conduction_band_eV": 0.25, "hole_mass_mₑ": 0.55, "hole_masses_by_direction_mₑ": {"along a": 0.44, "along c": 0.49, "along b": 0.89}, "hole_density_of_states_mass_mₑ": 0.54, "effective_density_of_valence_states_at_300_K_per_cm3": 9.9e+18, "valence_top_at": "zone-boundary point k = (1, 0, 0)", "distance_to_the_next_valence_band_eV": 0.26}, "structure": {"cell": {"a": 12.615, "b": 6.89, "c": 10.098}, "sites": [["Sr", "4a", 0, 0, 0], ["B", "8d", 0.3933, 0, 0], ["Se", "8f", 0, 0.0897, 0.3537], ["Se", "16g", 0.1915, 0.2122, 0.5893]], "relaxed_in": "r²SCAN+rVV10", "starting_structure": "a guess, made by putting other elements into another crystal's structure, and relaxing or resizing it with learned potentials"}, "ground_state": {"method": "r²SCAN+rVV10", "program": "dft", "energy_above_hull_meV_per_atom": 21, "magnetic_order": "none"}, "notes_on_the_results": {"notes": ["The remaining notes are on the crystal's structure and ground state.", "The crystal's strongest bonds, judged by their lengths, formed layers before its relaxation, and now form a three-dimensional network."]}, "run_times": {"this_property": ["r²SCAN+rVV10 single point with band energies, 5 runs (18 atoms, 24 k-points): from 14 s (bands at 34 k-points) to 38 s (bands at 320 k-points) on 16 vCPUs (AMD EPYC), summing to 2.4 min.", "BoltzTraP2, band interpolation and Boltzmann transport (18 atoms, 6 bands, 445 irreducible k-points): 4 s on 4 vCPUs (AMD EPYC).", "Together these used 39 vCPU-minutes."]}}